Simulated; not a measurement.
{"material": "Pm-3m RuAl(110) on Fm-3m TbN(100)", "family": "metals on semiconductors and insulators", "design": {"substrate": "TbN", "film": "RuAl", "fit": 1}, "method": "One abrupt interface between two stoichiometric slabs in vacuum, at 0 K, with the film strained to the substrate. Indices are on the axes of each space group's standard setting. Each crystal was relaxed beforehand in r²SCAN+rVV10 in VASP. The learned potential PET-MAD ranked its faces and endings, and with D3 chose the arrangement, and but for magnetic metals and some other magnets set the film's thinning and inner displacements and each slab's far face, which DFT holds as they are. r²SCAN+rVV10 in our DFT code (PAW, 480 eV, dipole correction) relaxed up to 6 Å on each side of the interface, and the same atoms of each slab alone, for up to three pairs of endings. The values are those of the pair with the highest work of separation less the cost of its two cuts, which is the potential's less what the bare slabs gain in DFT. Band edges are those of the unstrained bulk crystals in HSE06, plus any spin–orbit shift from r²SCAN in VASP, lined up by the atoms' potentials in each slab's middle, and followed to the interface along any field there.", "check_against_measurements": {"summary": "The barriers were compared with published measurements on 249 pairs, whatever face was measured and with a pair's two barriers related by its measured gap, and were 0.45 eV off for electrons and 0.53 for holes (root mean square), with the largest misses on wide gaps. Their differences between two substrates under one metal beat predicting none, though for electrons only narrowly without the gaps of over 5 eV, but those between two metals on one substrate didn't: they were 0.44 eV off against 0.38, though 70% of those measured at 0.2 eV or more had the right sign. The works were compared with those of 62 pairs, mostly from liquid drops on ceramics or glass and then raised by 28% (the median by which the solid metals' calculated surface energies exceed their liquids' measured surface tensions), and were 0.76 J/m² too high on average, most of all on nitrides, SiC and diamond, and their differences were worse than predicting none (1.04 against 0.54 J/m²). The dipole is unchecked. Where two metals' barriers were calculated to differ by 0.65 eV or more, the measured difference was typically a third of that, so a ranking of metals is the calculation's, and may not hold in real contacts. The 25 electron barriers that were calculated at 0.6 eV or less, with 1.5 eV or more for holes, were 0.5 eV too low on average. About a fifth of the library was added after this comparison: most of its magnets, ordered alloys and semimetals, every crystal of over 24 atoms, and those with Pr, Nd or a noble gas. Eleven electron barriers with those metals, seven of them Cr's, were then 0.77 eV off, or 0.43 without Cr on BN, which was 2.2 eV too low. Three more were stopped unfinished.", "properties": {"electron barrier": {"bar": "missed, with an error in a change of substrate of 0.63 eV, against a bar of 0.40 and 1.31 for predicting no change", "least_change_taken_as_resolved": "0.65 eV"}, "hole barrier": {"bar": "missed, with an error in a change of substrate of 0.80 eV, against a bar of 0.40 and 1.71 for predicting no change", "least_change_taken_as_resolved": "0.8 eV"}}, "failed": {"a barrier's change between two metals on one substrate": "an error of 0.44 eV, against a bar of 0.40 and 0.38 for predicting no change", "work of separation": "an error in a change of 1.04 J/m², against a bar of 0.45 and 0.54 for predicting no change"}}, "known_limit": "Against measurements of liquid metals on crystals with a gap, this method's works of separation did worse than predicting no change. They are those of ideal, clean faces, and can be many times the measured ones, above all on diamond, SiC and nitrides. Where our DFT code holds a lanthanide's 4f shell in the core, it uses pslibrary's PAW files with an added f projector. That projector was set by agreement with VASP, so a repeat in VASP isn't wholly independent.", "warnings": ["The 4f electrons of Tb are held in the core, as for a trivalent atom, by pslibrary's PAW files with an added f projector that was set by agreement with VASP.", "Nothing tests how far the two crystals would react in time, or whether this interface could be grown. Other faces, endings or oxygen contents can give very different values."], "caution": "Some of these results are doubtful; see the notes after them.", "substrate": {"formula": "TbN", "space_group": "Fm-3m", "lattice_lengths_A": [4.916, 4.916, 4.916], "face": "(100)", "cells_in_the_ending": 1, "outer_planes_before_relaxing": "TbN, TbN at 2.5 Å", "on_the_relaxed_bare_face": "each element's outermost atom lies at a depth of 0.0 Å for Tb and 0.1 Å for N", "hse06_gap_eV": 0.73, "r2scan_rvv10_gap_without_spin_orbit_coupling_eV": 0.28, "spin_orbit_coupling_included": true, "bare_ionisation_energy_eV": 3.82, "bare_electron_affinity_eV": 3.1}, "film": {"formula": "RuAl", "space_group": "Pm-3m", "lattice_lengths_A": [2.979, 2.979, 2.979], "face": "(110)", "cells_in_the_ending": 1, "outer_planes_before_relaxing": "RuAl, RuAl at 2.1 Å", "on_the_relaxed_bare_face": "each element's outermost atom lies at a depth of 0.0 Å for Ru and 0.0 Å for Al", "note": "The lattice lengths are the unstrained crystal's, and the bare levels the strained film's.", "bare_work_function_eV": 4.86}, "fit": "6 cells of RuAl(110) on 6 of TbN(100), with [1-12] along [011], in 72.5 Å² and 180 atoms; the film is strained by +1.1% and −4.7% in the plane and +1.6% along its normal", "values": {"electron_barrier_eV": -0.05, "hole_barrier_eV": 0.78, "work_of_separation_J_per_m2": 1.78, "shortest_distance_across_A": 2.03, "interface_dipole_eV": 1.82}, "standard_errors": {"electron_barrier_eV": 0.2, "hole_barrier_eV": 0.2, "interface_dipole_eV": 0.2}, "definitions": {"electron_barrier_eV": "The substrate's conduction edge less the Fermi level.", "hole_barrier_eV": "The Fermi level less the substrate's valence edge.", "work_of_separation_J_per_m2": "The energy to part the interface into two relaxed slabs, with the film still strained.", "shortest_distance_across_A": "The shortest distance between an atom of the substrate and one of the film.", "interface_dipole_eV": "How far joining raises the film's levels against the substrate's, from where a common vacuum level puts them.", "standard_errors": "Rough allowances for tied endings, a field in a slab, charge in r²SCAN's bands or a semimetal's gap on the k-mesh. They aren't statistical, and leave out the method's own error."}, "search": ["the learned potential PET-MAD, with D3's dispersion, relaxed 32 placings, and has a work of separation of 1.87 J/m² for this one", "TbN ends, before relaxing and in one cell of its face, in TbN, TbN at 2.5 Å", "RuAl ends, before relaxing and in one cell of its face, in RuAl, RuAl at 2.1 Å", "the potential has no spin, and was given Y in place of Tb"], "other_endings": [], "bonding": "shortest distance across 2.03 Å (Al–N, the film's atom first); contacts within 1.17 times their covalent radii and 0.7 Å of both atoms' shortest: Al–N 1.4 per nm² at 2.03 Å, Ru–N 2.8 per nm² at 2.25–2.26 Å, Ru–Tb 5.5 per nm² at 2.84–2.89 Å, Al–Tb 11.0 per nm² at 2.90–3.33 Å", "structure": {"cell_A": [[6.952, 0.0, 0.0], [0.0, 10.427, 0.0], [0.0, 0.0, 46.08]], "symbols": "Tb N Tb N Tb N Tb N Tb N Tb N Tb N Tb N Tb N Tb N Tb N Tb N Tb N Tb N Tb N Tb N Tb N Tb N Tb N Tb N Tb N Tb N Tb N Tb N Tb N Tb N Tb N Tb N Tb N Tb N Tb N Tb N Tb N Tb N Tb N Tb N Tb N Tb N Tb N Tb N Tb N Tb N Tb N Tb N Tb N Tb N Tb N Tb N Tb N Tb N Tb N Tb N Tb N Tb N Ru Al Ru Al Ru Al Ru Al Ru Al Ru Al Ru Al Ru Al Ru Al Ru Al Ru Al Ru Al Ru Al Ru Al Ru Al Ru Al Ru Al Ru Al Ru Al Ru Al Ru Al Ru Al Ru Al Ru Al Ru Al Ru Al Ru Al Ru Al Ru Al Ru Al Ru Al Ru Al Ru Al Ru Al Ru Al Ru Al", "substrate_atoms": 108, "positions_from_the_learned_potential_A": [[6.95, 10.43, 6.69], [1.73, 1.73, 6.72], [1.74, 1.74, 9.06], [6.95, 10.43, 9.05], [3.48, 3.48, 11.5], [1.74, 1.74, 11.5], [1.74, 1.74, 13.96], [-0.0, 3.48, 13.96], [0.0, 0.0, 16.42], [1.74, 1.74, 16.42], [1.74, 1.74, 18.88], [3.48, 10.43, 18.88], [0.0, 0.0, 21.34], [1.74, 1.74, 21.34], [1.74, 1.75, 23.76], [6.95, 10.42, 23.78], [0.06, 0.02, 26.16], [1.73, 1.76, 26.08], [6.95, 3.47, 6.69], [1.73, 5.21, 6.72], [1.74, 5.21, 9.06], [6.95, 3.47, 9.05], [3.48, 6.95, 11.5], [1.74, 5.21, 11.5], [1.74, 5.21, 13.96], [-0.0, 6.95, 13.96], [-0.0, 3.48, 16.42], [1.74, 5.21, 16.42], [1.74, 5.21, 18.88], [3.48, 3.48, 18.88], [-0.0, 3.48, 21.34], [1.74, 5.21, 21.34], [1.73, 5.2, 23.77], [6.93, 3.48, 23.79], [0.04, 3.48, 26.25], [1.75, 5.17, 26.1], [6.95, 6.95, 6.69], [1.73, 8.69, 6.72], [1.74, 8.69, 9.06], [6.95, 6.95, 9.05], [3.48, 10.43, 11.5], [1.74, 8.69, 11.5], [1.74, 8.69, 13.96], [-0.0, 10.43, 13.96], [-0.0, 6.95, 16.42], [1.74, 8.69, 16.42], [1.74, 8.69, 18.88], [3.48, 6.95, 18.88], [-0.0, 6.95, 21.34], [1.74, 8.69, 21.34], [1.74, 8.69, 23.76], [6.95, 6.96, 23.76], [6.94, 6.95, 26.21], [1.77, 8.72, 26.13], [3.48, 10.43, 6.69], [5.21, 1.73, 6.72], [5.22, 1.74, 9.06], [3.47, 10.43, 9.05], [6.95, 3.48, 11.5], [5.21, 1.74, 11.5], [5.21, 1.74, 13.96], [3.48, 3.48, 13.96], [3.48, -0.0, 16.42], [5.21, 1.74, 16.42], [5.21, 1.74, 18.88], [6.95, -0.0, 18.88], [3.48, -0.0, 21.34], [5.21, 1.74, 21.34], [5.22, 1.74, 23.8], [3.48, 0.0, 23.73], [3.47, 0.0, 26.14], [5.22, 1.65, 26.21], [3.48, 3.47, 6.69], [5.21, 5.21, 6.72], [5.22, 5.21, 9.06], [3.47, 3.47, 9.05], [6.95, 6.95, 11.5], [5.21, 5.21, 11.5], [5.21, 5.21, 13.96], [3.48, 6.95, 13.96], [3.48, 3.48, 16.42], [5.21, 5.21, 16.42], [5.21, 5.21, 18.88], [6.95, 3.48, 18.88], [3.48, 3.48, 21.34], [5.21, 5.21, 21.34], [5.22, 5.21, 23.81], [3.49, 3.48, 23.78], [3.48, 3.46, 26.2], [5.19, 5.31, 26.21], [3.48, 6.95, 6.69], [5.21, 8.69, 6.72], [5.22, 8.69, 9.06], [3.47, 6.95, 9.05], [6.95, 10.43, 11.5], [5.21, 8.69, 11.5], [5.21, 8.69, 13.96], [3.48, 10.43, 13.96], [3.48, 6.95, 16.42], [5.21, 8.69, 16.42], [5.21, 8.69, 18.88], [6.95, 6.95, 18.88], [3.48, 6.95, 21.34], [5.21, 8.69, 21.34], [5.22, 8.68, 23.77], [3.47, 6.95, 23.77], [3.41, 6.94, 26.13], [5.21, 8.68, 26.16], [3.91, 7.8, 39.39], [3.91, 10.4, 39.38], [2.75, 9.53, 37.26], [5.06, 8.66, 37.28], [3.9, 7.8, 35.15], [3.9, 10.4, 35.14], [2.76, 9.55, 33.01], [5.06, 8.66, 33.04], [3.97, 7.83, 30.84], [3.9, 10.42, 30.74], [2.61, 9.4, 28.68], [5.1, 8.68, 28.18], [3.91, 2.58, 39.39], [3.91, 5.19, 39.38], [2.75, 4.32, 37.26], [5.06, 3.45, 37.28], [3.9, 2.58, 35.15], [3.9, 5.19, 35.14], [2.76, 4.34, 33.02], [5.06, 3.44, 33.03], [3.88, 2.57, 30.89], [3.93, 5.2, 30.85], [2.7, 4.3, 28.77], [5.05, 3.46, 28.93], [6.23, 9.53, 39.39], [6.22, 1.71, 39.38], [5.06, 0.84, 37.26], [0.43, 10.4, 37.28], [6.22, 9.53, 35.15], [6.22, 1.71, 35.14], [5.05, 0.83, 32.99], [0.41, 10.38, 33.02], [6.16, 9.5, 30.87], [6.18, 1.69, 30.89], [5.06, 1.04, 28.4], [0.36, 0.05, 29.01], [6.23, 4.32, 39.39], [6.22, 6.93, 39.38], [5.06, 6.06, 37.26], [0.43, 5.19, 37.28], [6.22, 4.32, 35.15], [6.22, 6.93, 35.14], [5.07, 6.06, 33.0], [0.43, 5.18, 33.06], [6.23, 4.32, 30.94], [6.21, 6.89, 30.83], [5.12, 5.86, 28.38], [0.46, 5.26, 28.91], [1.59, 0.84, 39.39], [1.59, 3.45, 39.38], [0.43, 2.58, 37.26], [2.75, 1.71, 37.28], [1.59, 0.84, 35.15], [1.59, 3.45, 35.14], [0.42, 2.57, 33.02], [2.75, 1.73, 33.05], [1.6, 0.84, 30.94], [1.6, 3.47, 30.95], [0.44, 2.63, 28.88], [2.69, 1.64, 28.76], [1.59, 6.06, 39.39], [1.59, 8.67, 39.38], [0.43, 7.8, 37.26], [2.75, 6.93, 37.28], [1.59, 6.06, 35.15], [1.59, 8.66, 35.14], [0.43, 7.79, 33.02], [2.77, 6.96, 33.02], [1.59, 6.08, 30.97], [1.61, 8.68, 30.95], [0.5, 7.87, 28.84], [2.82, 6.84, 28.98]], "relaxed_positions_A": [[6.95, 10.43, 6.69], [1.73, 1.73, 6.72], [1.74, 1.74, 9.06], [6.95, 10.43, 9.05], [3.48, 3.48, 11.5], [1.74, 1.74, 11.5], [1.74, 1.74, 13.96], [0.0, 3.48, 13.96], [0.0, 0.0, 16.42], [1.74, 1.74, 16.42], [1.74, 1.74, 18.88], [3.48, 10.43, 18.88], [0.0, 0.0, 21.34], [1.74, 1.74, 21.34], [1.74, 1.74, 23.77], [6.95, 10.42, 23.79], [0.05, 0.01, 26.18], [1.72, 1.77, 26.1], [6.95, 3.47, 6.69], [1.73, 5.21, 6.72], [1.74, 5.21, 9.06], [6.95, 3.47, 9.05], [3.48, 6.95, 11.5], [1.74, 5.21, 11.5], [1.74, 5.21, 13.96], [0.0, 6.95, 13.96], [0.0, 3.48, 16.42], [1.74, 5.21, 16.42], [1.74, 5.21, 18.88], [3.48, 3.48, 18.88], [0.0, 3.48, 21.34], [1.74, 5.21, 21.34], [1.72, 5.21, 23.78], [6.93, 3.48, 23.81], [0.03, 3.49, 26.26], [1.74, 5.16, 26.12], [6.95, 6.95, 6.69], [1.73, 8.69, 6.72], [1.74, 8.69, 9.06], [6.95, 6.95, 9.05], [3.48, 10.43, 11.5], [1.74, 8.69, 11.5], [1.74, 8.69, 13.96], [0.0, 10.43, 13.96], [0.0, 6.95, 16.42], [1.74, 8.69, 16.42], [1.74, 8.69, 18.88], [3.48, 6.95, 18.88], [0.0, 6.95, 21.34], [1.74, 8.69, 21.34], [1.73, 8.69, 23.76], [6.95, 6.96, 23.78], [6.93, 6.95, 26.21], [1.74, 8.7, 26.19], [3.48, 10.43, 6.69], [5.21, 1.73, 6.72], [5.22, 1.74, 9.06], [3.47, 10.43, 9.05], [6.95, 3.48, 11.5], [5.21, 1.74, 11.5], [5.21, 1.74, 13.96], [3.48, 3.48, 13.96], [3.48, 0.0, 16.42], [5.21, 1.74, 16.42], [5.21, 1.74, 18.88], [6.95, 0.0, 18.88], [3.48, 0.0, 21.34], [5.21, 1.74, 21.34], [5.21, 1.74, 23.8], [3.47, -0.01, 23.76], [3.46, -0.0, 26.17], [5.2, 1.65, 26.21], [3.48, 3.47, 6.69], [5.21, 5.21, 6.72], [5.22, 5.21, 9.06], [3.47, 3.47, 9.05], [6.95, 6.95, 11.5], [5.21, 5.21, 11.5], [5.21, 5.21, 13.96], [3.48, 6.95, 13.96], [3.48, 3.48, 16.42], [5.21, 5.21, 16.42], [5.21, 5.21, 18.88], [6.95, 3.48, 18.88], [3.48, 3.48, 21.34], [5.21, 5.21, 21.34], [5.21, 5.21, 23.81], [3.49, 3.47, 23.8], [3.46, 3.46, 26.22], [5.19, 5.3, 26.22], [3.48, 6.95, 6.69], [5.21, 8.69, 6.72], [5.22, 8.69, 9.06], [3.47, 6.95, 9.05], [6.95, 10.43, 11.5], [5.21, 8.69, 11.5], [5.21, 8.69, 13.96], [3.48, 10.43, 13.96], [3.48, 6.95, 16.42], [5.21, 8.69, 16.42], [5.21, 8.69, 18.88], [6.95, 6.95, 18.88], [3.48, 6.95, 21.34], [5.21, 8.69, 21.34], [5.21, 8.69, 23.79], [3.46, 6.95, 23.79], [3.4, 6.95, 26.16], [5.19, 8.68, 26.18], [3.93, 7.8, 39.47], [3.93, 10.41, 39.45], [2.77, 9.54, 37.34], [5.08, 8.67, 37.35], [3.93, 7.8, 35.23], [3.92, 10.41, 35.22], [2.79, 9.57, 33.07], [5.09, 8.65, 33.1], [3.98, 7.85, 30.9], [3.93, 10.42, 30.76], [2.62, 9.39, 28.73], [5.12, 8.69, 28.21], [3.93, 2.59, 39.47], [3.93, 5.19, 39.45], [2.77, 4.32, 37.34], [5.08, 3.45, 37.35], [3.93, 2.59, 35.23], [3.92, 5.19, 35.22], [2.78, 4.35, 33.09], [5.08, 3.44, 33.09], [3.9, 2.57, 30.96], [3.95, 5.2, 30.93], [2.71, 4.26, 28.85], [5.07, 3.47, 28.99], [6.25, 9.54, 39.47], [6.25, 1.72, 39.45], [5.09, 0.85, 37.34], [0.45, 10.4, 37.35], [6.24, 9.54, 35.23], [6.24, 1.72, 35.22], [5.05, 0.81, 33.04], [0.43, 10.38, 33.08], [6.19, 9.48, 30.91], [6.21, 1.69, 30.97], [5.1, 1.09, 28.4], [0.36, 0.1, 29.06], [6.25, 4.32, 39.47], [6.25, 6.93, 39.45], [5.09, 6.06, 37.34], [0.45, 5.19, 37.35], [6.24, 4.32, 35.23], [6.24, 6.93, 35.22], [5.1, 6.07, 33.05], [0.45, 5.18, 33.12], [6.26, 4.32, 30.99], [6.24, 6.9, 30.85], [5.13, 5.84, 28.4], [0.49, 5.31, 28.94], [1.61, 0.85, 39.47], [1.61, 3.46, 39.45], [0.45, 2.58, 37.34], [2.77, 1.71, 37.35], [1.61, 0.85, 35.23], [1.61, 3.45, 35.22], [0.43, 2.57, 33.1], [2.76, 1.74, 33.11], [1.62, 0.85, 31.0], [1.62, 3.47, 31.04], [0.47, 2.67, 28.94], [2.71, 1.6, 28.83], [1.61, 6.06, 39.47], [1.61, 8.67, 39.45], [0.45, 7.8, 37.34], [2.77, 6.93, 37.35], [1.61, 6.06, 35.23], [1.61, 8.67, 35.22], [0.44, 7.79, 33.08], [2.79, 6.97, 33.08], [1.61, 6.08, 31.02], [1.63, 8.68, 31.02], [0.57, 7.92, 28.85], [2.87, 6.8, 29.04]], "largest_force_eV_per_A": 0.043}, "notes_on_the_results": {"warnings": ["The Fermi level has reached r²SCAN's own conduction band, whose carriers hold it back, so the barriers are less sure. The edges are read just behind the relaxed atoms.", "A negative barrier's size isn't reliable, since the edges were corrected after the charge had settled, and the k-mesh misses the band's extremum. It means that there is little or no barrier, and that the other is about the gap."]}, "run_times": ["structure search with the learned potential PET-MAD and D3 (180 atoms): 246 s on 16 vCPUs (AMD EPYC).", "r²SCAN+rVV10 potentials and edges of a bulk crystal in our DFT code (2 atoms): 4 s on 16 vCPUs (AMD EPYC).", "HSE06 band edges of a bulk crystal in our DFT code (2 atoms): 8 s on 16 vCPUs (AMD EPYC).", "r²SCAN+rVV10 relaxation of a slab in our DFT code, 3 runs (72 to 180 atoms): 60 to 378 s each on 16 vCPUs (AMD EPYC, Intel Xeon).", "r²SCAN+rVV10 single point of a slab in our DFT code (180 atoms): 366 s on 60 vCPUs (Intel Xeon).", "r²SCAN+rVV10 single point of a slab in our DFT code, 2 runs (72 to 108 atoms): 112 to 436 s each on 16 vCPUs (Intel Xeon)."]}